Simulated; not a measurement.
{"formula": "LiLuF4", "space_group": "I4_1/a", "property": "formation and cohesive energy", "units": {"formation energy": "eV per atom", "cohesive energy": "eV per atom"}, "notes": ["These energies are for 0 K, without zero-point motion, and without spin–orbit coupling unless their method names it.", "A method without structure_from relaxed the crystal itself. Its time sums all of its runs on this crystal, with any search of magnetic orders. A method with structure_from starts from that ground state, whose runs its time leaves out, and so does one with relaxed_again_from, which then relaxes the crystal by its own method. Runs on elements and free atoms, which many crystals share, are mostly left out too. Machines differ, so like runs' times can differ severalfold. K-points are counted before symmetry."], "calculated": {"the local density approximation": [{"method": "LDA", "program": "our DFT code", "notes": ["Its PAW files were made for PBE, and in tests two programs' LDA formation energies typically differed by 0.01 eV per atom, and by 0.02 in oxides."], "values": {"formation energy": -3.955}, "vCPU_hours": 0.096, "longest_run": "Our DFT code, LDA single point (12 atoms, 288 k-points): 18 s on 4 vCPUs (Intel Xeon)"}], "GGAs": [{"method": "BLYP", "program": "our DFT code", "values": {"formation energy": -3.84}, "vCPU_hours": 0.1, "longest_run": "Our DFT code, BLYP single point with band energies (12 atoms, 75 k-points, bands at 81 k-points): 25 s on 4 vCPUs (Intel Xeon)"}, {"method": "PBE", "program": "our DFT code", "values": {"formation energy": -3.689}, "vCPU_hours": 0.069, "longest_run": "Our DFT code, PBE single point (12 atoms, 75 k-points, spin-polarised): 12 s on 4 vCPUs (Intel Xeon)"}, {"method": "PBEsol", "program": "our DFT code", "values": {"formation energy": -3.713}, "vCPU_hours": 0.11, "longest_run": "Our DFT code, PBEsol single point with band energies (12 atoms, 75 k-points, bands at 81 k-points): 22 s on 4 vCPUs (Intel Xeon)"}, {"method": "revPBE", "program": "our DFT code", "values": {"formation energy": -3.566}, "vCPU_hours": 0.078, "longest_run": "Our DFT code, revPBE single point (12 atoms, 75 k-points, spin-polarised): 11 s on 4 vCPUs (Intel Xeon)"}, {"method": "RPBE", "program": "our DFT code", "values": {"formation energy": -3.573}, "vCPU_hours": 0.13, "longest_run": "Our DFT code, RPBE single point with band energies (12 atoms, 75 k-points, bands at 81 k-points): 29 s on 4 vCPUs (Intel Xeon)"}], "GGAs with dispersion forces": [{"method": "BEEF-vdW", "program": "VASP 6.6.1", "values": {"formation energy": -3.832}}, {"method": "optB86b-vdW", "program": "VASP 6.6.1", "values": {"formation energy": -3.845}}, {"method": "optB88-vdW", "program": "VASP 6.6.1", "values": {"formation energy": -3.932}}, {"method": "PBE+D3", "program": "our DFT code", "values": {"formation energy": -3.734}, "vCPU_hours": 0.12, "longest_run": "Our DFT code, PBE+D3 single point with band energies (12 atoms, 75 k-points, bands at 81 k-points): 28 s on 4 vCPUs (Intel Xeon)"}, {"method": "rev-vdW-DF2", "program": "VASP 6.6.1", "values": {"formation energy": -3.829}}, {"method": "revPBE+D3", "program": "our DFT code", "values": {"formation energy": -3.655}, "vCPU_hours": 0.096, "longest_run": "Our DFT code, revPBE+D3 single point with band energies (12 atoms, 75 k-points, bands at 81 k-points): 25 s on 4 vCPUs (Intel Xeon)"}, {"method": "rVV10", "program": "VASP 6.6.1", "values": {"formation energy": -3.862}}, {"method": "vdW-DF-cx", "program": "VASP 6.6.1", "values": {"formation energy": -3.771}}, {"method": "vdW-DF2", "program": "VASP 6.6.1", "values": {"formation energy": -4.025}}, {"method": "vdW-DF3-opt2", "program": "VASP 6.6.1", "values": {"formation energy": -3.86}}], "meta-GGAs": [{"method": "LAK", "program": "VASP 6.6.1", "values": {"formation energy": -4.092}, "notes_on_the_results": {"notes": ["Its formation energy is from bcc Li (space group Im-3m), hcp Lu (space group P6_3/mmc, ferromagnetic in LAK, unlike the real metal) and F₂ molecules."]}}, {"method": "MS2", "program": "VASP 6.6.1", "values": {"formation energy": -3.673}}, {"method": "r²SCAN", "program": "our DFT code", "values": {"formation energy": -4.008, "cohesive energy": 5.58}, "vCPU_hours": 0.13, "longest_run": "Our DFT code, r²SCAN single point with band energies (12 atoms, 75 k-points, bands at 81 k-points): 33 s on 4 vCPUs (Intel Xeon)", "notes_on_the_results": {"notes": ["Its formation energy is from bcc Li (space group Im-3m), hcp Lu (space group P6_3/mmc, ferromagnetic in r²SCAN, unlike the real metal; the moments lower it by about 25 meV per atom) and F₂ molecules."]}}, {"method": "r²SCAN", "program": "VASP 6.6.1", "values": {"formation energy": -4.008, "cohesive energy": 5.55}, "notes_on_the_results": {"notes": ["Its formation energy is from bcc Li (space group Im-3m), hcp Lu (space group P6_3/mmc, ferromagnetic in r²SCAN, unlike the real metal; the moments lower it by about 25 meV per atom) and F₂ molecules."]}}, {"method": "r²SCAN+D3", "program": "our DFT code", "values": {"formation energy": -4.033}, "vCPU_hours": 0.1, "longest_run": "Our DFT code, r²SCAN+D3 relaxation (12 atoms, 75 k-points, 6 steps): 21 s on 4 vCPUs (Intel Xeon)", "notes_on_the_results": {"notes": ["Its formation energy is from bcc Li (space group Im-3m), hcp Lu (space group P6_3/mmc, ferromagnetic in r²SCAN+D3, unlike the real metal; the moments lower it by about 25 meV per atom) and F₂ molecules."]}}, {"method": "r²SCAN+D4", "program": "our DFT code", "values": {"formation energy": -4.035}, "vCPU_hours": 0.074, "longest_run": "Our DFT code, r²SCAN+D4 single point (12 atoms, 75 k-points, spin-polarised): 14 s on 4 vCPUs (Intel Xeon)", "notes_on_the_results": {"notes": ["Its formation energy is from bcc Li (space group Im-3m), hcp Lu (space group P6_3/mmc, ferromagnetic in r²SCAN+D4, unlike the real metal; the moments lower it by about 25 meV per atom) and F₂ molecules."]}}, {"method": "r²SCAN+rVV10", "program": "our DFT code", "values": {"formation energy": -4.046, "cohesive energy": 5.67}, "vCPU_hours": 0.11, "longest_run": "Our DFT code, r²SCAN+rVV10 single point (12 atoms, 288 k-points): 25 s on 4 vCPUs (Intel Xeon)", "notes_on_the_results": {"notes": ["Its formation energy is from bcc Li (space group Im-3m), hcp Lu (space group P6_3/mmc, ferromagnetic in r²SCAN+rVV10, unlike the real metal; the moments lower it by about 25 meV per atom) and F₂ molecules."]}}, {"method": "SCAN", "program": "VASP 6.6.1", "values": {"formation energy": -4.008}, "notes_on_the_results": {"notes": ["Its formation energy is from bcc Li (space group Im-3m), hcp Lu (space group P6_3/mmc, ferromagnetic in SCAN, unlike the real metal) and F₂ molecules."]}}], "hybrid functionals": [{"method": "B3LYP", "program": "our DFT code", "values": {"formation energy": -4.04}, "vCPU_hours": 0.31, "longest_run": "Our DFT code, B3LYP relaxation (12 atoms, 3×3×3 k-mesh, 6 steps): 25 s on 16 vCPUs (Intel Xeon)", "notes_on_the_results": {"notes": ["Its formation energy is from bcc Li (space group Im-3m), hcp Lu (space group P6_3/mmc, ferromagnetic in the lowest state that our search found in B3LYP, unlike the real metal) and F₂ molecules."]}}, {"method": "HSE06", "program": "our DFT code", "values": {"formation energy": -3.877}, "vCPU_hours": 0.56, "longest_run": "Our DFT code, HSE06 relaxation (12 atoms, 3×3×3 k-mesh, 6 steps): 65 s on 16 vCPUs (Intel Xeon)", "notes_on_the_results": {"notes": ["Its formation energy is from bcc Li (space group Im-3m), hcp Lu (space group P6_3/mmc, ferromagnetic in the lowest state that our search found in HSE06, unlike the real metal; the moments lower it by about 45 meV per atom) and F₂ molecules."]}}, {"method": "HSE06+D3", "program": "our DFT code", "values": {"formation energy": -3.917}, "vCPU_hours": 0.37, "longest_run": "Our DFT code, HSE06 single point with band energies (12 atoms, 4×4×4 k-mesh, bands at 1 k-point): 28 s on 16 vCPUs (Intel Xeon)", "notes_on_the_results": {"notes": ["Its formation energy is from bcc Li (space group Im-3m), hcp Lu (space group P6_3/mmc, ferromagnetic in the lowest state that our search found in HSE06+D3, unlike the real metal; the moments lower it by about 45 meV per atom) and F₂ molecules."]}}, {"method": "HSEsol", "program": "our DFT code", "values": {"formation energy": -3.915}, "vCPU_hours": 0.49, "longest_run": "Our DFT code, HSEsol relaxation (12 atoms, 3×3×3 k-mesh, 4 steps): 66 s on 16 vCPUs (Intel Xeon)", "notes_on_the_results": {"notes": ["Its formation energy is from bcc Li (space group Im-3m), hcp Lu (space group P6_3/mmc, ferromagnetic in the lowest state that our search found in HSEsol, unlike the real metal) and F₂ molecules."]}}, {"method": "PBE0", "program": "our DFT code", "values": {"formation energy": -3.889}, "vCPU_hours": 0.41, "longest_run": "Our DFT code, PBE0 relaxation (12 atoms, 3×3×3 k-mesh, 6 steps): 32 s on 16 vCPUs (Intel Xeon)", "notes_on_the_results": {"notes": ["Its formation energy is from bcc Li (space group Im-3m), hcp Lu (space group P6_3/mmc, ferromagnetic in the lowest state that our search found in PBE0, unlike the real metal) and F₂ molecules."]}}, {"method": "r²SCAN0", "program": "our DFT code", "values": {"formation energy": -4.117}, "vCPU_hours": 0.38, "longest_run": "Our DFT code, r²SCAN single point with band energies (12 atoms, 75 k-points, bands at 81 k-points): 36 s on 4 vCPUs (Intel Xeon)", "notes_on_the_results": {"notes": ["Its formation energy is from bcc Li (space group Im-3m), hcp Lu (space group P6_3/mmc, ferromagnetic in the lowest state that our search found in r²SCAN0, unlike the real metal) and F₂ molecules."]}}, {"method": "r²SCANh", "program": "our DFT code", "values": {"formation energy": -4.053}, "vCPU_hours": 0.35, "longest_run": "Our DFT code, r²SCAN single point with band energies (12 atoms, 75 k-points, bands at 81 k-points): 37 s on 4 vCPUs (Intel Xeon)", "notes_on_the_results": {"notes": ["Its formation energy is from bcc Li (space group Im-3m), hcp Lu (space group P6_3/mmc, ferromagnetic in the lowest state that our search found in r²SCANh, unlike the real metal) and F₂ molecules."]}}]}, "without_a_value": [{"methods": ["AM05 in VASP"], "why": "It ran, and gave no value of this that we count. Its report says: Elemental F couldn't be calculated in AM05, so there is no formation energy."}, {"methods": ["revTPSS in VASP"], "why": "Our set-up doesn't run it."}, {"methods": ["OFR2 in VASP"], "why": "Our set-up doesn't run it."}], "notes_on_the_results": {"notes": ["The starting structure is a guess, made by putting other elements into another crystal's structure, and relaxing or resizing it with learned potentials, with 12 atoms in the primitive cell."]}}